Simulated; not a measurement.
{"property": "how strain changes a point defect's energies", "host": "rock-salt MgO", "formula": "MgO", "defect": "Os on a site of Mg", "symbol": "Os_Mg", "method": "Plane-wave PAW DFT, in a supercell of 160 sites with one k-point away from Γ, Gaussian smearing of 0.01 eV and no symmetry, at 0 K and without vibrations, dispersion or spin–orbit coupling. Each charge starts from its own lowest site, structure and spin, which a search of many sites, rebonded shapes and random moves had found in r²SCAN and HSE06, without strain. HSE06 relaxed the atoms to 0.005 eV/Å without strain, and to 0.01 at each strain of the series. DD-r²SCAN and r²SCAN each moved the atoms again, without strain. Each method has its own lattice and elastic constants, and its cutoff's middle is 510 eV in HSE06, 570 eV in DD-r²SCAN and 570 eV in r²SCAN. DD-r²SCAN is a dielectric-dependent global hybrid on r²SCAN, whose 33.3% of exact exchange is the inverse of r²SCAN's optical permittivity. G₀W₀ gives only the slope of the host's gap, on r²SCAN's orbitals and lattice and among 6×6×6 k-points. Each relaxed cell was searched for lower electronic states, with an open shell's net spin held. A strained one starts from the unstrained structure and magnetic order, so another form may come lower under strain. Dipoles come from the stress less the perfect supercell's, averaged over the defect's own symmetry. Charged formation energies have Kumagai and Oba's correction, with r²SCAN's static permittivity and its slope in the strain. Their dipoles take the band edge's own slope, in place of the program's estimated offset.", "known_error": "Against measurements, and as a share of their mean size, HSE06 missed the volumes of 12 dopants in Si, Ge, GaAs and diamond by 20% on average, the pressure shifts of 16 levels in Si, Ge, GaAs and InP by 19%, and the traceless dipoles of 6 defects in Si and diamond by 26%, with every clear sign right. Most of those levels' shifts are largely the band's own. No other host was checked, and so no oxide or nitride.", "definitions": "Strain and stress are positive in tension. The conventional cell's a lies along x and its b in the plane of x and y, and tensors are listed as xx, yy, zz, yz, xz and xy. The elastic dipole is minus the formation energy's slope in the strain, with the atoms' chemical potentials fixed. The relaxation volume is that energy's slope in the pressure, where 1 Å³ is 6.24 meV/GPa. It's the crystal's change of volume at a fixed number of sites. An atom's listed neighbours are only its nearest, and may leave out bonds that are over about a tenth longer. A charged defect's values depend on where its electrons go, and have the Fermi level tied to the valence band's top unless they name the conduction band. Where a strain splits either edge, dipoles and slopes take its mean, while the series takes the highest valence state and the lowest conduction one. Under biaxial strain the crystal is a film on the named plane with a free face, and under uniaxial stress a bar along the named direction with free sides, both by linear elasticity. Slopes are for the printed orientation under each equivalent plane or direction. The series takes at each sign the one that lowers the energy most, as if the defect could turn. Each charge is oriented and turned by itself, so the difference of two charges' printed slopes needn't be a level's.", "notes": ["By the search it can also take the charge -1 and +3, at which it wasn't strained.", "All the methods share a supercell and k-point that needn't have the host's symmetry. Where an unpaired electron has nearly equal orbitals to choose from, that can pick one or turn the dipole."], "host_crystal": {"space_group": "Fm-3m", "a_b_c_Å": {"HSE06": [4.202, 4.202, 4.202], "DD-r²SCAN": [4.166, 4.166, 4.166], "r²SCAN": [4.204, 4.204, 4.204]}, "volume_per_atom_Å3": {"HSE06": 9.27, "DD-r²SCAN": 9.04, "r²SCAN": 9.29}, "bulk_modulus_GPa": {"HSE06": 167, "DD-r²SCAN": 181, "r²SCAN": 167}, "elastic_constants_in_HSE06_GPa": {"C11": 306, "C12": 97, "C44": 155}, "band_gap_eV": {"HSE06": 6.55, "DD-r²SCAN": 8.94, "r²SCAN": 5.69}, "gap_under_pressure_meV_per_GPa": {"HSE06": 64.5, "DD-r²SCAN": 64.7, "r²SCAN": 61.2, "G₀W₀": 73.0}, "dipole_to_add_per_unit_charge_for_the_conduction_band_in_HSE06_eV": [10.8, 10.8, 10.8, 0.0, 0.0, 0.0]}, "states": [{"charge": 2, "net_spin_μB": 2, "structure_in_HSE06": {"point_group_within_0.04_Å": "4/mmm", "in_words": "One Os has 6 O at 1.98 to 2.05 Å, and lies on a site of Mg, which in the perfect crystal has 6 neighbours at a mean 2.10 Å. The largest moments, in μB, are 1.46 on Os, 0.13 on O and 0.13 on O.", "nearest_atoms_Å": ["Os 0.00 0.00 0.00", "O 0.00 1.98 0.00", "O 0.00 -1.98 0.00", "O -2.05 0.00 0.00", "O 0.00 0.00 -2.05", "O 0.00 0.00 2.05", "O 2.05 0.00 0.00"]}, "Bader_charges_and_volumes_in_HSE06": "Os +1.94 e and 11.5 Å³; the perfect host's Mg +1.74 e and 4.5 Å³; the perfect host's O -1.74 e and 14.1 Å³", "elastic_dipole_eV": {"HSE06": [5.7, 4.7, 5.7, 0.0, 0.0, 0.0], "DD-r²SCAN": [6.2, 5.0, 6.2, 0.0, 0.0, 0.0], "r²SCAN": [6.2, 5.1, 6.2, 0.0, 0.0, 0.0]}, "relaxation_volume_Å3": {"HSE06": 5.2, "DD-r²SCAN": 5.1, "r²SCAN": 5.6}, "relaxation_volume_with_the_Fermi_level_at_the_conduction_band_Å3": {"HSE06": 25.8, "DD-r²SCAN": 25.9, "r²SCAN": 25.2}, "slopes_of_the_formation_energy": {"meV_per_%_of_biaxial_strain": {"(0 0 1), (1 0 0)": {"HSE06": -68, "DD-r²SCAN": -75, "r²SCAN": -75}, "(0 1 0)": {"HSE06": -84, "DD-r²SCAN": -93, "r²SCAN": -94}}, "meV_per_%_of_strain_under_uniaxial_stress": {"[1 1 0], [1 -1 0], [0 1 1], [0 1 -1]": {"HSE06": -32, "DD-r²SCAN": -35, "r²SCAN": -36}, "[1 0 -1], [1 0 1]": {"HSE06": -40, "DD-r²SCAN": -44, "r²SCAN": -44}}}}, {"charge": 1, "net_spin_μB": 1, "structure_in_HSE06": {"point_group_within_0.04_Å": "4/mmm", "in_words": "One Os has 6 O at 2.08 to 2.13 Å and 8 Mg at 3.00 Å, and lies on a site of Mg, which in the perfect crystal has 6 neighbours at a mean 2.10 Å. The largest moments, in μB, are 0.77 on Os.", "nearest_atoms_Å": ["Os 0.00 0.00 0.00", "O -2.08 0.00 0.00", "O 0.00 2.08 0.00", "O 0.00 -2.08 0.00", "O 2.08 0.00 0.00", "O 0.00 0.00 2.13", "O 0.00 0.00 -2.13", "Mg -2.11 0.00 2.13", "Mg 0.00 2.11 2.13", "Mg -2.11 0.00 -2.13", "Mg 0.00 2.11 -2.13", "Mg 2.11 0.00 2.13", "Mg 0.00 -2.11 2.13", "Mg 0.00 -2.11 -2.13", "Mg 2.11 0.00 -2.13"]}, "Bader_charges_and_volumes_in_HSE06": "Os +1.46 e and 13.1 Å³", "elastic_dipole_eV": {"HSE06": [1.9, 1.9, 3.3, 0.0, 0.0, 0.0], "DD-r²SCAN": [2.4, 2.4, 4.0, 0.0, 0.0, 0.0], "r²SCAN": [2.3, 2.3, 3.9, 0.0, 0.0, 0.0]}, "relaxation_volume_Å3": {"HSE06": 2.3, "DD-r²SCAN": 2.6, "r²SCAN": 2.8}, "relaxation_volume_with_the_Fermi_level_at_the_conduction_band_Å3": {"HSE06": 12.6, "DD-r²SCAN": 13.0, "r²SCAN": 12.6}, "slopes_of_the_formation_energy": {"meV_per_%_of_biaxial_strain": {"(0 0 1)": {"HSE06": -18, "DD-r²SCAN": -25, "r²SCAN": -23}, "(0 1 0), (1 0 0)": {"HSE06": -40, "DD-r²SCAN": -50, "r²SCAN": -48}}, "meV_per_%_of_strain_under_uniaxial_stress": {"[1 1 0], [1 -1 0]": {"HSE06": -8, "DD-r²SCAN": -12, "r²SCAN": -11}, "[1 0 -1], [0 1 1], [1 0 1], [0 1 -1]": {"HSE06": -19, "DD-r²SCAN": -23, "r²SCAN": -23}}}}, {"charge": 0, "net_spin_μB": 0, "structure_in_HSE06": {"point_group_within_0.1_Å": "m-3m", "in_words": "One Os has 6 O at 2.17 Å and 12 Mg at 2.97 Å, and lies on a site of Mg, which in the perfect crystal has 6 neighbours at a mean 2.10 Å.", "nearest_atoms_Å": ["Os 0.00 0.00 0.00", "O 0.00 0.00 -2.17", "O 0.00 0.00 2.17", "O 0.00 -2.17 0.00", "O 2.17 0.00 0.00", "O -2.17 0.00 0.00", "O 0.00 2.17 0.00", "Mg -2.10 2.10 0.00", "Mg -2.10 0.00 2.10", "Mg 0.00 2.10 2.10", "Mg 2.10 2.10 0.00", "Mg -2.10 -2.10 0.00", "Mg 0.00 -2.10 -2.10", "Mg 2.10 0.00 -2.10", "Mg 2.10 -2.10 0.00", "Mg -2.10 0.00 -2.10", "Mg 0.00 2.10 -2.10", "Mg 0.00 -2.10 2.10", "Mg 2.10 0.00 2.10"]}, "Bader_charges_and_volumes_in_HSE06": "Os +0.92 e and 14.9 Å³", "elastic_dipole_eV": {"HSE06": [1.9, 1.9, 1.9, 0.0, 0.0, 0.0], "DD-r²SCAN": [2.6, 2.6, 2.6, 0.0, 0.0, 0.0], "r²SCAN": [2.3, 2.3, 2.3, 0.0, 0.0, 0.0]}, "relaxation_volume_Å3": {"HSE06": 1.8, "DD-r²SCAN": 2.3, "r²SCAN": 2.2}, "slopes_of_the_formation_energy": {"meV_per_%_of_biaxial_strain": {"(0 0 1), (0 1 0), (1 0 0)": {"HSE06": -26, "DD-r²SCAN": -37, "r²SCAN": -32}}, "meV_per_%_of_strain_under_uniaxial_stress": {"[1 1 0], [1 -1 0], [1 0 -1], [0 1 1], [1 0 1], [0 1 -1]": {"HSE06": -12, "DD-r²SCAN": -17, "r²SCAN": -15}}}}], "levels": [{"transition": "(+2/+1)", "above_the_valence_band_eV": {"HSE06": 2.5, "DD-r²SCAN": 3.48, "r²SCAN": 1.82}, "growth_of_its_distance_from_the_valence_band_meV_per_GPa": {"HSE06": -18, "DD-r²SCAN": -16, "r²SCAN": -18}, "growth_of_its_distance_from_the_conduction_band_meV_per_GPa": {"HSE06": 82, "DD-r²SCAN": 80, "r²SCAN": 79}}, {"transition": "(+1/0)", "above_the_valence_band_eV": {"HSE06": 3.54, "DD-r²SCAN": 4.64, "r²SCAN": 2.82}, "growth_of_its_distance_from_the_valence_band_meV_per_GPa": {"HSE06": -3, "DD-r²SCAN": -2, "r²SCAN": -3}, "growth_of_its_distance_from_the_conduction_band_meV_per_GPa": {"HSE06": 67, "DD-r²SCAN": 66, "r²SCAN": 65}}], "agreement_of_the_methods": "Each of the defect's volumes and slopes has 3 methods. Of the 18 that aren't close to zero, they agree on every sign, and their range is a median 11% of the largest size. They agree on the order of the charges' volumes.", "series_in_HSE06": {"hydrostatic_pressure": {"volume_change_%": [-1.5, 0.0, 1.5], "pressure_GPa": [2.59, 0.0, -2.42], "band_gap_eV": [6.718, 6.554, 6.395], "charge_+2": {"change_in_formation_energy_meV": [84, 0, -79], "the_same_at_the_conduction_band_meV": [411, 0, -398], "mean_distance_from_Os_to_its_6_nearest_O_Å": [2.022, 2.027, 2.032]}, "charge_+1": {"change_in_formation_energy_meV": [39, 0, -35], "the_same_at_the_conduction_band_meV": [202, 0, -194], "mean_distance_from_Os_to_its_6_nearest_O_Å": [2.089, 2.095, 2.101]}, "charge_0": {"change_in_formation_energy_meV": [31, 0, -27], "mean_distance_from_Os_to_its_6_nearest_O_Å": [2.158, 2.166, 2.175]}, "(+2/+1)_above_the_valence_band_eV": [2.46, 2.505, 2.549], "(+1/0)_above_the_valence_band_eV": [3.537, 3.545, 3.553]}, "biaxial_strain_on_(0 0 1)_unless_another_is_named": {"strain_%": [-2.0, -1.0, 0.0, 1.0, 2.0], "stress_GPa": [-7.76, -3.63, 0.0, 3.2, 6.02], "volume_change_per_unit_strain": 1.36, "band_gap_eV": [6.792, 6.671, 6.554, 6.392, 6.232], "rise_of_the_valence_top_beyond_its_mean_slope_meV": [51, 29, 0, 15, 28], "charge_+2": {"plane": ["(0 0 1)", "(0 0 1)", null, "(0 1 0)", "(0 1 0)"], "change_in_formation_energy_meV": [247, 128, 0, -53, -110], "the_same_at_the_conduction_band_meV": [722, 362, 0, -378, -754], "mean_distance_from_Os_to_its_6_nearest_O_Å": [2.018, 2.023, 2.027, 2.032, 2.036]}, "charge_+1": {"plane": ["(0 0 1)", "(0 0 1)", null, "(0 1 0)", "(0 1 0)"], "change_in_formation_energy_meV": [111, 53, 0, -21, -34], "the_same_at_the_conduction_band_meV": [349, 169, 0, -183, -357], "mean_distance_from_Os_to_its_6_nearest_O_Å": [2.084, 2.09, 2.095, 2.101, 2.106]}, "charge_0": {"change_in_formation_energy_meV": [82, 33, 0, -19, -25], "mean_distance_from_Os_to_its_6_nearest_O_Å": [2.151, 2.159, 2.166, 2.174, 2.181]}, "(+2/+1)_above_the_valence_band_eV": [2.369, 2.429, 2.505, 2.537, 2.58], "(+1/0)_above_the_valence_band_eV": [3.515, 3.525, 3.545, 3.546, 3.553]}, "uniaxial_stress_along_[1 1 0]_unless_another_is_named": {"strain_%": [-1.0, 0.0, 1.0], "stress_GPa": [-3.36, 0.0, 3.15], "volume_change_per_unit_strain": 0.65, "band_gap_eV": [6.59, 6.554, 6.438], "rise_of_the_valence_top_beyond_its_mean_slope_meV": [33, 0, 45], "charge_+2": {"direction": ["[1 1 0]", null, "[1 0 -1]"], "change_in_formation_energy_meV": [98, 0, 50], "the_same_at_the_conduction_band_meV": [169, 0, -183], "mean_distance_from_Os_to_its_6_nearest_O_Å": [2.025, 2.027, 2.03]}, "charge_+1": {"direction": ["[1 1 0]", null, "[1 0 -1]"], "change_in_formation_energy_meV": [42, 0, 25], "the_same_at_the_conduction_band_meV": [77, 0, -91], "mean_distance_from_Os_to_its_6_nearest_O_Å": [2.093, 2.095, 2.098]}, "charge_0": {"change_in_formation_energy_meV": [11, 0, -13], "mean_distance_from_Os_to_its_6_nearest_O_Å": [2.163, 2.166, 2.17]}, "(+2/+1)_above_the_valence_band_eV": [2.449, 2.505, 2.481], "(+1/0)_above_the_valence_band_eV": [3.514, 3.545, 3.506]}}, "run_times": ["HSE06 relaxation and search for lower states of the perfect supercell, in the DFT code (160 atoms): 27 s on one H100.", "HSE06 relaxation and search for lower states, in the DFT code, 3 runs (160 atoms): 27 to 54 s each on one H100.", "HSE06 relaxations and searches for lower states under strain of the perfect supercell, in the DFT code (160 atoms): 40 s on one H100.", "HSE06 relaxations and searches for lower states under strain of the perfect supercell, in the DFT code, 4 runs (160 atoms): 38 to 82 s each on one H200.", "HSE06 relaxations and searches for lower states under strain, in the DFT code, 3 runs (160 atoms): 175 to 371 s each on one H100.", "DD-r²SCAN relaxation and search for lower states of the perfect supercell, in the DFT code (160 atoms): 33 s on one H200.", "DD-r²SCAN relaxation and search for lower states, in the DFT code, 3 runs (160 atoms): 41 to 84 s each on one H100.", "r²SCAN relaxation and search for lower states of the perfect supercell, in the DFT code (160 atoms): 104 s on 8 vCPUs (AMD EPYC).", "r²SCAN relaxation and search for lower states, in the DFT code, 3 runs (160 atoms): 621 to 1,160 s each on 8 vCPUs (Intel Xeon)."]}